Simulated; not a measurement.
{"material": "P4/nmm BaHBr(001) on P-4m2 InGaAs₂(100) [zincblende (110)]", "family": "junctions of semiconductors and insulators", "design": {"substrate": "InGaAs2", "film": "BaHBr", "fit": 1}, "method": "One abrupt interface between two stoichiometric slabs in vacuum, at 0 K, with the film strained to the substrate. Indices are on the axes of each space group's standard setting. Each crystal was relaxed beforehand in r²SCAN+rVV10 in VASP. The learned potential PET-MAD ranked its faces and endings, and with D3 chose the arrangement, and but for magnetic metals and some other magnets set the film's thinning and inner displacements and each slab's far face, which DFT holds as they are. r²SCAN+rVV10 in our DFT code (PAW, 480 eV, dipole correction) relaxed up to 6 Å on each side of the interface, and the same atoms of each slab alone, for up to three pairs of endings. The values are those of the pair with the highest work of separation less the cost of its two cuts, which is the potential's less what the bare slabs gain in DFT. Band edges are those of the unstrained bulk crystals in HSE06, plus any spin–orbit shift from r²SCAN in VASP, lined up by the atoms' potentials in each slab's middle, and followed to the interface along any field there.", "check_against_measurements": {"summary": "The valence offsets were compared with published measurements on 103 pairs, whatever face was measured, and the conduction offsets on 40, many of them derived from measured gaps. They were 0.91 and 0.93 eV off (root mean square). Half of the valence offsets were within 0.38 eV, but 19 missed by over 1 eV, and the worst by 3.9 eV. Sorted afterwards, those with a face that is said to be made neutral by a partly filled plane, or with a warning of a field, did no better than predicting no change, and those with a gap of over 6 eV were about 1.2 eV off. The work and the dipole are unchecked. About a fifth of the library was added after this comparison: most of its magnets, ordered alloys and semimetals, every crystal of over 24 atoms, and those with Pr, Nd or a noble gas.", "properties": {"valence offset": {"bar": "missed, with a mean error in a change of 0.92 eV, against a bar of 0.35 and 1.76 for predicting no change", "least_change_taken_as_resolved": "0.95 eV"}, "conduction offset": {"bar": "missed, with a mean error in a change of 0.70 eV, against a bar of 0.35 and 1.42 for predicting no change", "least_change_taken_as_resolved": "0.95 eV"}}}, "warnings": ["Under this face, InGaAs₂'s ordered cell has planes with unlike shares of In and Ga, where a random alloy's are alike. So its bare levels and the values belong to this ordering and ending, and needn't be the alloy's.", "InGaAs₂ is a small ordered cell, which stands for a crystal whose mixed atoms are usually disordered. Its gap and band edges may differ from a random one's by a few tenths of an eV.", "Nothing tests how far the two crystals would react in time, or whether this interface could be grown. Other faces, endings or oxygen contents can give very different values."], "substrate": {"formula": "InGaAs2", "space_group": "P-4m2", "lattice_lengths_A": [4.129, 4.129, 5.929], "face": "(100)", "cells_in_the_ending": 1, "outer_planes_before_relaxing": "InAs, GaAs at 2.1 Å", "on_the_relaxed_bare_face": "each element's outermost atom lies at a depth of 0.0 Å for As, 0.6 Å for In and 2.2 Å for Ga", "hse06_gap_eV": 0.56, "r2scan_rvv10_gap_without_spin_orbit_coupling_eV": 0.33, "spin_orbit_coupling_included": true, "bare_ionisation_energy_eV": 4.94, "bare_electron_affinity_eV": 4.38}, "film": {"formula": "BaHBr", "space_group": "P4/nmm", "lattice_lengths_A": [4.518, 4.518, 7.338], "face": "(001)", "cells_in_the_ending": 1, "outer_planes_before_relaxing": "Br, Ba at 1.1 Å, H₂ at 2.5 Å", "on_the_relaxed_bare_face": "each element's outermost atom lies at a depth of 0.0 Å for Br, 1.2 Å for Ba and 2.6 Å for H", "note": "The lattice lengths are the unstrained crystal's, and the bare levels the strained film's.", "hse06_gap_eV": 4.08, "r2scan_rvv10_gap_without_spin_orbit_coupling_eV": 3.44, "spin_orbit_coupling_included": true, "bare_ionisation_energy_eV": 6.42, "bare_electron_affinity_eV": 2.35}, "fit": "6 cells of BaHBr(001) on 5 of InGaAs₂(100), with [120] along [02-1], in 122.4 Å² and 228 atoms; the film is strained by +2.2% and −2.2% in the plane and +0.3% along its normal", "values": {"valence_offset_eV": -1.44, "conduction_offset_eV": 2.08, "work_of_separation_J_per_m2": 0.22, "shortest_distance_across_A": 3.13, "interface_dipole_eV": 0.05, "alignment": "straddling (type I), with the lower conduction edge in InGaAs₂ and the higher valence edge in InGaAs₂"}, "standard_errors": {"work_of_separation_J_per_m2": 0.02, "valence_offset_eV": 0.21, "conduction_offset_eV": 0.21, "interface_dipole_eV": 0.09, "shortest_distance_across_A": 0.11}, "definitions": {"valence_offset_eV": "The film's valence edge less the substrate's.", "conduction_offset_eV": "The film's conduction edge less the substrate's.", "work_of_separation_J_per_m2": "The energy to part the interface into two relaxed slabs, with the film still strained.", "shortest_distance_across_A": "The shortest distance between an atom of the substrate and one of the film.", "interface_dipole_eV": "How far joining raises the film's levels against the substrate's, from where a common vacuum level puts them.", "standard_errors": "Rough allowances for tied endings, a field in a slab, charge in r²SCAN's bands or a semimetal's gap on the k-mesh. They aren't statistical, and leave out the method's own error."}, "search": ["the learned potential PET-MAD, with D3's dispersion, relaxed 32 placings of 2 pairs of endings, and has a work of separation of 0.23 J/m² for this one", "InGaAs₂ ends, before relaxing and in one cell of its face, in InAs, GaAs at 2.1 Å", "BaHBr ends, before relaxing and in one cell of its face, in Br, Ba at 1.1 Å, H₂ at 2.5 Å", "InGaAs₂'s indices are on its ordered cell's axes, and its (100) is the (110) face of its parent zincblende"], "other_endings": ["in the same DFT with InGaAs₂ ending in GaAs, InAs at 2.1 Å, which ranks 0.04 J/m² behind: valence offset −1.01 eV, conduction offset +2.51 eV, dipole +0.23 eV and work of separation 0.18 J/m², with a bare ionisation energy of 5.18 eV for InGaAs₂ and Br–As nearest across (its joined cell's furthest atom, of Ga, moved 0.67 Å)", "another pair of endings ties with the first, in this ranking or in the potential's alone, so its values could have come first"], "bonding": "shortest distance across 3.13 Å (Br–In, the film's atom first); contacts within 1.17 times their covalent radii and 0.7 Å of both atoms' shortest: Ba–As 1.6 per nm² at 3.87 Å", "structure": {"cell_A": [[-8.257, 5.929, 0.0], [-4.129, -11.858, 0.0], [0.0, 0.0, 60.48]], "symbols": "Ga As In As Ga As In As Ga As In As Ga As In As Ga As In As Ga As In As Ga As In As Ga As In As Ga As In As Ga As In As Ga As In As Ga As In As Ga As In As Ga As In As Ga As In As Ga As In As Ga As In As Ga As In As Ga As In As Ga As In As Ga As In As Ga As In As Ga As In As Ga As In As Ga As In As Ga As In As Ga As In As Ga As In As Ga As In As Ga As In As Br Ba H H Ba Br Br Ba H H Ba Br Br Ba H H Ba Br Br Ba H H Ba Br Br Ba H H Ba Br Br Ba H H Ba Br Br Ba H H Ba Br Br Ba H H Ba Br Br Ba H H Ba Br Br Ba H H Ba Br Br Ba H H Ba Br Br Ba H H Ba Br Br Ba H H Ba Br Br Ba H H Ba Br Br Ba H H Ba Br Br Ba H H Ba Br Br Ba H H Ba Br Br Ba H H Ba Br", "substrate_atoms": 120, "positions_from_the_learned_potential_A": [[-6.2, -3.36, 8.15], [-8.26, -4.46, 7.38], [-8.26, -5.9, 9.62], [-6.19, -1.58, 9.81], [-6.19, -2.98, 11.85], [-8.26, -4.36, 11.79], [-8.26, -5.93, 13.89], [-6.19, -1.6, 13.89], [-6.19, -2.96, 15.95], [-8.26, -4.33, 15.95], [-8.26, -5.93, 18.02], [-6.19, -1.6, 18.02], [-6.19, -2.96, 20.08], [-8.26, -4.33, 20.08], [-8.26, -5.93, 22.14], [-6.19, -1.6, 22.14], [-6.19, -2.96, 24.21], [-8.26, -4.33, 24.21], [-8.26, -5.94, 26.25], [-6.2, -1.6, 26.28], [-6.22, -2.95, 28.35], [-8.28, -4.3, 28.32], [-8.22, -6.26, 29.96], [-6.23, -1.87, 30.57], [-6.2, 2.57, 8.15], [-8.26, 1.47, 7.38], [-8.26, 0.03, 9.62], [-6.19, 4.35, 9.81], [-6.19, 2.94, 11.85], [-8.26, 1.56, 11.79], [-8.26, 0.0, 13.89], [-6.19, 4.33, 13.89], [-6.19, 2.96, 15.95], [-8.26, 1.6, 15.95], [-8.26, 0.0, 18.02], [-6.19, 4.33, 18.02], [-6.19, 2.96, 20.08], [-8.26, 1.6, 20.08], [-8.26, 0.0, 22.14], [-6.19, 4.33, 22.14], [-6.19, 2.96, 24.21], [-8.26, 1.6, 24.21], [-8.25, 0.03, 26.27], [-6.19, 4.31, 26.27], [-6.16, 3.01, 28.37], [-8.24, 1.62, 28.4], [-8.3, -0.45, 29.94], [-6.13, 4.14, 30.55], [-2.07, -3.36, 8.15], [-4.13, -4.46, 7.38], [-4.13, -5.9, 9.62], [-2.07, -1.58, 9.81], [-2.06, -2.98, 11.85], [-4.13, -4.36, 11.79], [-4.13, -5.93, 13.89], [-2.06, -1.6, 13.89], [-2.06, -2.96, 15.95], [-4.13, -4.33, 15.95], [-4.13, -5.93, 18.02], [-2.06, -1.6, 18.02], [-2.06, -2.96, 20.08], [-4.13, -4.33, 20.08], [-4.13, -5.93, 22.14], [-2.06, -1.6, 22.14], [-2.06, -2.96, 24.21], [-4.13, -4.33, 24.21], [-4.14, -5.93, 26.25], [-2.06, -1.62, 26.3], [-2.05, -2.92, 28.44], [-4.13, -4.28, 28.34], [-4.15, -6.3, 29.89], [-2.04, -1.73, 30.64], [-6.2, -9.29, 8.15], [-4.13, 1.47, 7.38], [-4.13, 0.03, 9.62], [-6.19, -7.51, 9.81], [-6.19, -8.91, 11.85], [-4.13, 1.56, 11.79], [-4.13, 0.0, 13.89], [-6.19, -7.53, 13.89], [-6.19, -8.89, 15.95], [-4.13, 1.6, 15.95], [-4.13, 0.0, 18.02], [-6.19, -7.53, 18.02], [-6.19, -8.89, 20.08], [-4.13, 1.6, 20.08], [-4.13, 0.0, 22.14], [-6.19, -7.53, 22.14], [-6.19, -8.89, 24.21], [-4.13, 1.6, 24.21], [-4.12, 0.01, 26.27], [-6.2, -7.55, 26.29], [-6.19, -8.9, 28.39], [-4.14, 1.59, 28.39], [-4.18, -0.37, 30.09], [-6.2, -7.72, 30.56], [-10.33, -3.36, 8.15], [-4.13, -10.39, 7.38], [-4.13, -11.83, 9.62], [-10.32, -1.58, 9.81], [-10.32, -2.98, 11.85], [-4.13, -10.29, 11.79], [0.0, 0.0, 13.89], [-10.32, -1.6, 13.89], [-10.32, -2.96, 15.95], [-4.13, -10.26, 15.95], [0.0, 0.0, 18.02], [-10.32, -1.6, 18.02], [-10.32, -2.96, 20.08], [-4.13, -10.26, 20.08], [0.0, 0.0, 22.14], [-10.32, -1.6, 22.14], [-10.32, -2.96, 24.21], [-4.13, -10.26, 24.21], [-8.26, 5.91, 26.24], [-10.32, -1.59, 26.25], [-10.36, -2.92, 28.32], [-4.13, -10.25, 28.32], [-8.22, 5.57, 29.99], [-10.39, -1.83, 30.53], [-10.33, -4.76, 53.1], [-9.29, -1.8, 51.92], [-8.26, -3.78, 50.51], [-3.11, -8.72, 50.51], [-10.33, -4.76, 49.09], [-9.29, -1.8, 48.0], [-10.33, -4.77, 45.7], [-9.29, -1.8, 44.6], [-8.26, -3.78, 43.17], [-3.1, -8.72, 43.17], [-10.33, -4.77, 41.74], [-9.29, -1.8, 40.64], [-10.33, -4.77, 38.34], [-9.27, -1.8, 37.2], [-8.21, -3.8, 35.87], [-3.14, -8.71, 35.87], [-10.33, -4.75, 34.52], [-9.22, -1.76, 33.7], [-8.26, 1.17, 53.1], [-7.23, 4.13, 51.92], [-6.2, 2.15, 50.51], [-1.04, -2.79, 50.51], [-8.27, 1.16, 49.09], [-7.23, 4.13, 48.0], [-8.26, 1.16, 45.7], [-7.23, 4.13, 44.6], [-6.2, 2.15, 43.17], [-1.04, -2.79, 43.17], [-8.26, 1.16, 41.74], [-7.23, 4.13, 40.64], [-8.26, 1.16, 38.34], [-7.23, 4.13, 37.2], [-6.13, 2.13, 35.85], [-1.13, -2.8, 35.9], [-8.27, 1.18, 34.58], [-7.31, 4.13, 33.72], [-2.07, -0.81, 53.1], [-5.17, -9.7, 51.92], [-4.14, -11.68, 50.51], [-3.11, 1.16, 50.51], [-2.08, -0.81, 49.09], [-5.17, -9.71, 48.0], [-2.07, -0.82, 45.7], [-5.17, -9.71, 44.6], [-4.13, -11.69, 43.17], [-3.1, 1.16, 43.17], [-2.07, -0.82, 41.74], [-5.17, -9.71, 40.64], [-2.07, -0.82, 38.34], [-5.2, -9.71, 37.22], [-4.17, -11.67, 35.91], [-3.11, 1.18, 35.77], [-2.1, -0.86, 34.33], [-5.03, -9.86, 33.32], [-8.26, -8.72, 53.1], [-7.23, -5.75, 51.92], [-6.2, -7.73, 50.51], [-9.3, -6.74, 50.51], [-8.27, -8.72, 49.09], [-7.23, -5.76, 48.0], [-8.26, -8.72, 45.7], [-7.23, -5.76, 44.6], [-6.2, -7.73, 43.17], [-9.29, -6.74, 43.17], [-8.26, -8.72, 41.74], [-7.23, -5.76, 40.64], [-8.26, -8.72, 38.34], [-7.22, -5.76, 37.24], [-6.21, -7.73, 35.74], [-9.24, -6.75, 35.84], [-8.24, -8.66, 34.26], [-7.4, -5.6, 33.21], [-4.13, -6.74, 53.1], [-3.1, -3.77, 51.92], [-2.07, -5.75, 50.51], [-5.17, -4.77, 50.51], [-4.14, -6.74, 49.09], [-3.1, -3.78, 48.0], [-4.13, -6.74, 45.7], [-3.1, -3.78, 44.6], [-2.07, -5.76, 43.17], [-5.17, -4.77, 43.17], [-4.13, -6.74, 41.74], [-3.1, -3.78, 40.64], [-4.13, -6.74, 38.34], [-3.16, -3.78, 37.22], [-2.12, -5.75, 35.89], [-5.21, -4.8, 35.77], [-4.15, -6.8, 34.33], [-3.13, -3.94, 33.34], [-6.2, -2.79, 53.1], [-5.17, 0.18, 51.92], [-4.14, -1.8, 50.51], [-7.24, -0.82, 50.51], [-6.21, -2.79, 49.09], [-5.17, 0.17, 48.0], [-6.2, -2.79, 45.7], [-5.17, 0.17, 44.6], [-4.13, -1.8, 43.17], [-7.23, -0.82, 43.17], [-6.2, -2.79, 41.74], [-5.17, 0.17, 40.64], [-6.2, -2.79, 38.34], [-5.12, 0.18, 37.24], [-4.15, -1.8, 35.78], [-7.12, -0.8, 35.86], [-6.17, -2.76, 34.29], [-5.1, 0.31, 33.21]], "relaxed_positions_A": [[-6.2, -3.36, 8.15], [-8.26, -4.46, 7.38], [-8.26, -5.9, 9.62], [-6.19, -1.58, 9.81], [-6.19, -2.98, 11.85], [-8.26, -4.36, 11.79], [-8.26, -5.93, 13.89], [-6.19, -1.6, 13.89], [-6.19, -2.96, 15.95], [-8.26, -4.33, 15.95], [-8.26, -5.93, 18.02], [-6.19, -1.6, 18.02], [-6.19, -2.96, 20.08], [-8.26, -4.33, 20.08], [-8.26, -5.93, 22.14], [-6.19, -1.6, 22.14], [-6.19, -2.96, 24.21], [-8.26, -4.33, 24.21], [-8.26, -5.94, 26.26], [-6.2, -1.6, 26.27], [-6.23, -2.95, 28.34], [-8.28, -4.31, 28.32], [-8.21, -6.24, 30.05], [-6.23, -1.89, 30.55], [-6.2, 2.57, 8.15], [-8.26, 1.47, 7.38], [-8.26, 0.03, 9.62], [-6.19, 4.35, 9.81], [-6.19, 2.94, 11.85], [-8.26, 1.56, 11.79], [-8.26, 0.0, 13.89], [-6.19, 4.33, 13.89], [-6.19, 2.96, 15.95], [-8.26, 1.6, 15.95], [-8.26, 0.0, 18.02], [-6.19, 4.33, 18.02], [-6.19, 2.96, 20.08], [-8.26, 1.6, 20.08], [-8.26, 0.0, 22.14], [-6.19, 4.33, 22.14], [-6.19, 2.96, 24.21], [-8.26, 1.6, 24.21], [-8.25, 0.03, 26.29], [-6.19, 4.31, 26.26], [-6.15, 3.01, 28.37], [-8.24, 1.63, 28.41], [-8.29, -0.45, 29.96], [-6.14, 4.14, 30.53], [-2.07, -3.36, 8.15], [-4.13, -4.46, 7.38], [-4.13, -5.9, 9.62], [-2.07, -1.58, 9.81], [-2.06, -2.98, 11.85], [-4.13, -4.36, 11.79], [-4.13, -5.93, 13.89], [-2.06, -1.6, 13.89], [-2.06, -2.96, 15.95], [-4.13, -4.33, 15.95], [-4.13, -5.93, 18.02], [-2.06, -1.6, 18.02], [-2.06, -2.96, 20.08], [-4.13, -4.33, 20.08], [-4.13, -5.93, 22.14], [-2.06, -1.6, 22.14], [-2.06, -2.96, 24.21], [-4.13, -4.33, 24.21], [-4.13, -5.92, 26.27], [-2.07, -1.63, 26.3], [-2.05, -2.91, 28.44], [-4.13, -4.27, 28.34], [-4.15, -6.29, 29.92], [-2.03, -1.73, 30.63], [-6.2, -9.29, 8.15], [-4.13, 1.47, 7.38], [-4.13, 0.03, 9.62], [-6.19, -7.51, 9.81], [-6.19, -8.91, 11.85], [-4.13, 1.56, 11.79], [-4.13, 0.0, 13.89], [-6.19, -7.53, 13.89], [-6.19, -8.89, 15.95], [-4.13, 1.6, 15.95], [-4.13, 0.0, 18.02], [-6.19, -7.53, 18.02], [-6.19, -8.89, 20.08], [-4.13, 1.6, 20.08], [-4.13, 0.0, 22.14], [-6.19, -7.53, 22.14], [-6.19, -8.89, 24.21], [-4.13, 1.6, 24.21], [-4.12, 0.01, 26.29], [-6.19, -7.55, 26.28], [-6.19, -8.9, 28.37], [-4.13, 1.58, 28.4], [-4.19, -0.35, 30.16], [-6.18, -7.74, 30.53], [-10.33, -3.36, 8.15], [-4.13, -10.39, 7.38], [-4.13, -11.83, 9.62], [-10.32, -1.58, 9.81], [-10.32, -2.98, 11.85], [-4.13, -10.29, 11.79], [0.0, 0.0, 13.89], [-10.32, -1.6, 13.89], [-10.32, -2.96, 15.95], [-4.13, -10.26, 15.95], [0.0, 0.0, 18.02], [-10.32, -1.6, 18.02], [-10.32, -2.96, 20.08], [-4.13, -10.26, 20.08], [0.0, 0.0, 22.14], [-10.32, -1.6, 22.14], [-10.32, -2.96, 24.21], [-4.13, -10.26, 24.21], [-8.26, 5.9, 26.25], [-10.32, -1.59, 26.24], [-10.35, -2.93, 28.3], [-4.13, -10.26, 28.31], [-8.21, 5.59, 30.01], [-10.39, -1.84, 30.49], [-10.33, -4.76, 53.13], [-9.3, -1.79, 51.95], [-8.27, -3.77, 50.54], [-3.11, -8.71, 50.54], [-10.33, -4.76, 49.12], [-9.3, -1.8, 48.03], [-10.33, -4.76, 45.73], [-9.3, -1.8, 44.63], [-8.26, -3.77, 43.2], [-3.1, -8.71, 43.2], [-10.33, -4.76, 41.77], [-9.3, -1.8, 40.67], [-10.33, -4.76, 38.37], [-9.27, -1.8, 37.24], [-8.2, -3.8, 35.88], [-3.14, -8.7, 35.91], [-10.34, -4.74, 34.56], [-9.23, -1.76, 33.68], [-8.26, 1.17, 53.13], [-7.23, 4.14, 51.95], [-6.2, 2.16, 50.54], [-1.04, -2.79, 50.54], [-8.27, 1.17, 49.12], [-7.23, 4.13, 48.03], [-8.26, 1.17, 45.73], [-7.23, 4.13, 44.63], [-6.2, 2.16, 43.2], [-1.04, -2.79, 43.2], [-8.26, 1.17, 41.77], [-7.23, 4.13, 40.67], [-8.26, 1.17, 38.37], [-7.23, 4.13, 37.23], [-6.12, 2.12, 35.85], [-1.12, -2.81, 35.91], [-8.28, 1.19, 34.56], [-7.3, 4.15, 33.71], [-2.07, -0.8, 53.13], [-5.17, -9.7, 51.95], [-4.14, -11.68, 50.54], [-3.11, 1.17, 50.54], [-2.08, -0.81, 49.12], [-5.17, -9.7, 48.03], [-2.07, -0.81, 45.73], [-5.17, -9.7, 44.63], [-4.13, -11.68, 43.2], [-3.1, 1.17, 43.2], [-2.07, -0.81, 41.77], [-5.17, -9.7, 40.67], [-2.07, -0.81, 38.37], [-5.2, -9.7, 37.27], [-4.18, -11.66, 35.94], [-3.11, 1.19, 35.8], [-2.09, -0.85, 34.39], [-5.04, -9.85, 33.29], [-8.26, -8.71, 53.13], [-7.23, -5.74, 51.95], [-6.2, -7.72, 50.54], [-9.3, -6.74, 50.54], [-8.27, -8.71, 49.12], [-7.23, -5.75, 48.03], [-8.26, -8.71, 45.73], [-7.23, -5.75, 44.63], [-6.2, -7.73, 43.2], [-9.3, -6.74, 43.2], [-8.26, -8.71, 41.77], [-7.23, -5.75, 40.67], [-8.26, -8.71, 38.37], [-7.22, -5.75, 37.3], [-6.22, -7.71, 35.77], [-9.22, -6.74, 35.87], [-8.24, -8.66, 34.32], [-7.47, -5.57, 33.09], [-4.13, -6.73, 53.13], [-3.1, -3.77, 51.95], [-2.07, -5.75, 50.54], [-5.17, -4.76, 50.54], [-4.14, -6.73, 49.12], [-3.1, -3.77, 48.03], [-4.13, -6.74, 45.73], [-3.1, -3.77, 44.63], [-2.07, -5.75, 43.2], [-5.17, -4.76, 43.2], [-4.13, -6.74, 41.77], [-3.1, -3.77, 40.67], [-4.13, -6.74, 38.37], [-3.15, -3.78, 37.27], [-2.12, -5.74, 35.91], [-5.22, -4.8, 35.79], [-4.14, -6.8, 34.4], [-3.15, -3.94, 33.29], [-6.2, -2.78, 53.13], [-5.17, 0.19, 51.95], [-4.14, -1.79, 50.54], [-7.24, -0.81, 50.54], [-6.21, -2.78, 49.12], [-5.17, 0.18, 48.03], [-6.2, -2.79, 45.73], [-5.17, 0.18, 44.63], [-4.13, -1.8, 43.2], [-7.23, -0.81, 43.2], [-6.2, -2.79, 41.77], [-5.17, 0.18, 40.67], [-6.2, -2.79, 38.37], [-5.13, 0.18, 37.3], [-4.16, -1.79, 35.79], [-7.11, -0.78, 35.85], [-6.17, -2.77, 34.31], [-5.03, 0.33, 33.1]], "largest_force_eV_per_A": 0.06}, "run_times": ["structure search with the learned potential PET-MAD and D3 (228 atoms): 324 s on 16 vCPUs (AMD EPYC).", "r²SCAN+rVV10 potentials and edges of a bulk crystal in our DFT code, 2 runs (4 to 6 atoms): 4 to 6 s each on 16 vCPUs (AMD EPYC).", "HSE06 band edges of a bulk crystal in our DFT code, 2 runs (4 to 6 atoms): 5 to 7 s each on 16 vCPUs (AMD EPYC).", "r²SCAN+rVV10 relaxation of a slab in our DFT code, 5 runs (108 to 228 atoms): 42 to 1,353 s each on 16 vCPUs (AMD EPYC, Intel Xeon).", "r²SCAN+rVV10 single point of a slab in our DFT code, 5 runs (108 to 228 atoms): 46 to 292 s each on 16 vCPUs (AMD EPYC, Intel Xeon)."]}